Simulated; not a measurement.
{"formula": "Ca6Ir7Al16", "space_group": "Fm-3m", "property": "plasma frequency and Fermi velocity", "method": {"name": "r²SCAN", "program": "The DFT code and BoltzTraP2 26.3.1", "known_error": "In our tests on 28 metals, its plasma frequencies missed the measured ones by 13% in the median and were mostly too high, most of all in the magnets Fe and FeSn, at 1.7 and 2.6 times the measured."}, "notes": ["BoltzTraP2 interpolated the bands from 22 irreducible k-points. The sums over the Fermi surface are at 300 K, without spin–orbit coupling. The plasma frequency is Drude's, unscreened. All electrons are taken to have one mean free path λ, which isn't calculated. Correlations that make electrons heavier are left out."], "values": {"plasma_frequency_eV": 2.17, "rms_fermi_velocity_1e5_m_per_s": 3.71, "resistivity_times_mean_free_path_1e-16_ohm_m2": 42.3}, "structure": {"cell": {"a": 12.605}, "sites": [["Ca", "24e", 0.2928, 0, 0], ["Ir", "4a", 0, 0, 0], ["Ir", "24d", 0, 0.25, 0.25], ["Al", "32f", 0.1196, 0.1196, 0.1196], ["Al", "32f", 0.3265, 0.3265, 0.3265]], "relaxed_in": "r²SCAN", "starting_structure": "a guess, made by putting other elements into another crystal's structure, and relaxing or resizing it with learned potentials"}, "ground_state": {"method": "r²SCAN", "program": "dft", "energy_above_hull_meV_per_atom": 0, "magnetic_order": "none"}, "notes_on_the_results": {"notes": ["On their own k-mesh, these sums have 0.23 states per eV and atom at the Fermi level.", "The remaining notes are on the crystal's structure and ground state.", "Spin–orbit coupling takes the ground state's density of states at the Fermi level from 0.27 to 0.36 per eV per atom."]}, "run_times": {"this_property": ["r²SCAN single point with band energies, 3 runs (29 atoms, 5×5×5 k-mesh): from 9 s (bands at 22 k-points) to 43 s (bands at 320 k-points) on 16 vCPUs (AMD EPYC), summing to 63 s.", "BoltzTraP2, band interpolation and Boltzmann transport, 2 runs (29 atoms, 8 bands): 3 s (22 irreducible k-points) and 4 s (16 irreducible k-points) on 4 vCPUs (AMD EPYC).", "Together these used 17 vCPU-minutes."]}}